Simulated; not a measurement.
{"formula": "FrK2Br3", "space_group": "P-3m1", "property": "effective masses", "method": {"name": "r²SCAN+rVV10 without spin–orbit coupling or phonons, as the bare bands' conductivity masses, averaged over each edge's carriers at 300 K", "program": "The DFT code and BoltzTraP2 26.3.1"}, "notes": ["A carrier's mass is the harmonic mean over directions.", "The distance to the next band is the least at one k-point, among the states within 0.1 eV of the edge.", "Spin–orbit coupling on its heavy atoms can change the masses markedly.", "The remaining notes are on the crystal's structure and ground state.", "Rough estimates, from structures that learned potentials relaxed, put some other structures of this formula higher, and DFT didn't calculate them.", "Nearly all the compounds of Fr from which the hull is built are copies of like elements' compounds, so a missing competing phase is likelier than usual.", "The gap of a halide in r²SCAN+rVV10 is typically 25 to 35% too narrow, by our tests.", "With spin–orbit coupling a gap in r²SCAN+rVV10 is usually too narrow, so it needn't be nearer the real one than the gap without."], "caution": "Some of these results are doubtful; see the notes after them.", "values": {"electron_mass_mₑ": 0.4, "electron_masses_by_direction_mₑ": {"in the ab plane": 0.38, "along c": 0.45}, "electron_density_of_states_mass_mₑ": 0.39, "effective_density_of_conduction_states_at_300_K_per_cm3": 6.1e+18, "conduction_bottom_at": "Γ", "distance_to_the_next_conduction_band_eV": 1.35, "hole_mass_mₑ": 3.6, "hole_masses_by_direction_mₑ": {"in the ab plane": 3.8, "along c": 3.2}, "hole_density_of_states_mass_mₑ": 3.6, "effective_density_of_valence_states_at_300_K_per_cm3": 1.7e+20, "valence_top_at": "Γ", "distance_to_the_next_valence_band_eV": 0.0}, "structure": {"cell": {"a": 4.764, "c": 12.02}, "sites": [["Fr", "1a", 0, 0, 0], ["K", "2d", "1/3", "2/3", 0.3485], ["Br", "1b", 0, 0, 0.5], ["Br", "2d", "1/3", "2/3", 0.8023]], "relaxed_in": "r²SCAN+rVV10", "starting_structure": "a guess, made by putting other elements into another crystal's structure, with its cell estimated from like compounds, by learned potentials and a fit to DFT's volumes"}, "ground_state": {"method": "r²SCAN+rVV10", "program": "dft", "energy_above_hull_meV_per_atom": 29, "magnetic_order": "none"}, "notes_on_the_results": {"on_the_method": {"known_error": "We have no test on bands as narrow as its holes', whose masses depend strongly on the functional, and whose real carriers often hop as small polarons, while in our tests the electrons' masses of 12 semiconductors were 8% off HSE06's."}}, "run_times": {"this_property": ["r²SCAN+rVV10 single point with band energies, 2 runs (6 atoms, 50 k-points): 18 s (bands at 31 k-points) and 25 s (bands at 28 k-points) on 4 vCPUs (Intel Xeon).", "r²SCAN+rVV10 single point with band energies, 4 runs (6 atoms, 50 k-points): from 10 s (bands at 137 k-points) to 17 s (bands at 320 k-points) on 16 vCPUs (Intel Xeon), summing to 56 s.", "BoltzTraP2, band interpolation and Boltzmann transport (6 atoms, 9 bands, 283 irreducible k-points): 12 s on 4 vCPUs (AMD EPYC).", "Together these used 19 vCPU-minutes."]}}